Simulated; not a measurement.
{"film": "amorphous Ga–Zn oxide (Ga:Zn = 2:1)", "defect": "one H in an oxygen vacancy", "series": "Single H atoms in oxygen vacancies in amorphous Ga–Zn oxide (Ga:Zn = 2:1), from site to site", "method": "Plane-wave PAW DFT in our DFT code, at the one k-point (¼, ¼, ¼) and at the film's own fixed lattice. r²SCAN found the structures, with the middle of a smooth cutoff at 330 eV in the searches and then at 540 eV. HSE06, DD-PBE0 and HISS are single points at those structures, at 510 eV. DD-PBE0 has 1/ε∞ = 0.313 of exact exchange, by the film's calculated ε∞, and HISS is a double range-separated hybrid. An even number of electrons was relaxed without spin, and then tested for a lower magnetic state in r²SCAN, but in the hybrids only at saddles with a narrow gap. \"HSE06, relaxed\" is no single point, but has each structure converged again in HSE06. At each charge DFT relaxed starting structures about the site, and for a full shell that stayed there a learned potential proposed more. The lowest form at the site was taken, which needn't be the lowest in the cell. Where hops were searched, it then settled, step by step, into any lower minimum that it reaches with its electrons kept, either over less than 0.2 eV or, if that minimum is no hop away, by a way no higher than its lowest hop. Values are for the settled form unless they say otherwise. Only forms with the H on metal were searched, and a hydroxyl beside trapped electrons may lie lower. Further electrons count as the defect's if a metal within 4.2 Å of the H has a good share of them, so their trap may be a new bond beside it. Some starts at −1 moved metals or an O by 1 to 3 Å to make room for one, and how fast such a form arises is unknown. The learned potential followed up only the first round of those starts, and only where that gave a new or lower form. A hop moves an O or H by over 1.5 Å to another site, or changes what an H is bonded to. It keeps any trapped electrons at every minimum and saddle on its way, and in r²SCAN has a barrier back of at least 0.15 eV. Its barrier is r²SCAN's highest saddle over the start, with no zero-point energy or correction for images. Where it has several, those within 0.1 eV of that one were tested too, and some lower ones, as where its prefactor is large. Its rate adds the waiting time over any of them that lengthens the wait by a quarter or more in some method. An untested one may still be the slowest. A rate is along that one way, and counts no time in any minimum but the start. A hop's end may fall further. A single hop may be undone, so these aren't the activation energies of diffusion. Climbing-image nudged elastic bands (NEBs) ran towards the likeliest neighbouring minima. A saddle was sought at each hump, and any that converged was relaxed down both sides, until saddles, or NEBs with no hump, joined the two ends, or a few rounds had run. The lowest hops found are given, with each sort of end in turn. Rates are from harmonic transition-state theory with quantum modes and no thermal expansion, times Skodje and Truhlar's tunnelling factor for a parabolic barrier. A prefactor is one saddle's rate divided by exp(−barrier/kT), so it includes the zero-point energy, which the barrier leaves out. Every method's rate has r²SCAN's prefactor, in which any other mode within 15 cm⁻¹ of zero counts as 15. The modes are the whole cell's, at the lower cutoff. Structures and charges are r²SCAN's. In, Ga and Zn count as bonded to O within 2.65, 2.35 and 2.5 Å, and to H within 2.45, 2.2 and 2.25. A bond to O is broken or made if it passes that by 0.15 Å on both sides. Coordinates are in Å from the O, the vacant site, the H or the middle of two H.", "film's_making": "The film is modelled by 8 cubic, periodic and stoichiometric cells of 168 atoms, with no surface and no hydrogen of their own. A learned potential cooled each from a melt, at 10 K/ps from 1,900 to 700 K, at no pressure. r²SCAN relaxed the cells to zero pressure, though a cube keeps a shear stress of about 1 GPa, and aged them: it put a vacancy (neutral, and +2) or a proton at each O, or a hydride beside each metal atom, relaxed, undid that and relaxed again, and kept any form that was over 0.04 eV lower with no O–O or metal–metal bond. A wider search can still find lower ones. A sputtered or ALD film isn't made so, and its structure may differ.", "known_errors": "At 34 sites r²SCAN's search was repeated with twice the effort and another seed. Of their 50 lowest barriers, 37 stayed within 0.05 eV. The rest moved by a median of 24%, and three several-fold, mostly as the defect began in another form. At the full cutoff and with opposite finite differences, 12 hops' r²SCAN prefactors moved by 0.08 of a decade (root mean square; 20%), but the harmonic approximation itself wasn't tested. Converged again in cells eight times as large, in r²SCAN at the lower cutoff, 61 barriers moved by 0.10 eV (root mean square; 12% of their mean), and most where the defect rearranges the film widely. Nine more had saddles whose filled level lay over r²SCAN's conduction edge or within 0.3 eV of it, and at least four of those ionised. Even with their electrons kept at the defect, the nine fell by 25% on average (17% in HSE06 at those structures), and two by over 75%. At the same structures, 31 r²SCAN barriers differed in VASP by 0.05 eV (root mean square; 6%). Against the RPA at the same structures, 36 barriers of defects with H were on average 12% lower in r²SCAN, and 7 to 8% in HSE06 and DD-PBE0, while HISS's scattered by 12%. For 24 of bare vacancies, the root mean square difference was 5% in HSE06 and DD-PBE0, 10% in r²SCAN and 14% in HISS.", "lab_check": "We found no measured barrier or rate that is known to be this defect's, so these values are unchecked. Models of films' anneals and transistors' drift that were built on like calculations have missed their tests against measurements.", "cell": {"atoms": "Ga48 Zn24 O96", "side_Å": 12.94, "film's_density_g/cm³": 5.08}, "site": "cell 8, site 160 (Ga2Zn), an O that was chosen at random, apart from its cell's others", "charges": [{"charge": "+1", "start": {"vacant_O_site_in_the_perfect_film": {"its_metals_(and_how_many_O_each_has)": "Ga at 1.84 Å (5 O), Ga at 1.85 Å (4 O), Zn at 1.89 Å (4 O)", "Bader_charge_e": -1.3, "electron's_potential_energy_over_the_mean_at_O_eV": 0.13}, "hydrogen_is": "H on metal", "hydrogen": [{"nearest_O_Å": 2.601, "its_metals": "Ga at 1.68 Å (4 O), Zn at 1.71 Å (3 O)", "Bader_charge_e": -0.43}]}, "search": "48 relaxations at neighbouring places, 28 NEBs and 28 saddles", "hops": [{"hop": "from H on metal to a hydroxyl", "saddles_on_the_way": 3, "H_moves_Å": [2.02], "film's_change": {"furthest_move": "O by 0.54 Å", "move_over_0.5_Å": "1 O", "bonds_made": "1 Zn–O"}, "saddle": {"its_unstable_mode_moves_most": "H", "hydrogen": [{"nearest_O_Å": 1.371, "next_O_Å": 2.44, "between_those_O_Å": 2.82, "nearest_O's_metals": "Ga at 1.91 Å (4 O), Ga at 1.97 Å (5 O), Ga at 2.11 Å (5 O)", "its_metals": "Ga at 1.89 Å (4 O), Zn at 2.09 Å (3 O)", "Bader_charge_e": 0.09}], "atoms_within_3.5_Å_of_the_moving_H_xyz": "H 0.00 0.00 0.00; O 1.01 0.29 0.88; Ga -0.44 -1.45 -1.13; Zn -0.91 1.36 -1.31; O 1.60 -0.90 -1.60; Ga 2.43 0.18 -0.40; O -0.50 2.54 0.21; Ga 0.03 1.90 1.84; Ga 0.67 -0.89 2.42; O -0.79 -1.91 1.83; O -0.76 0.54 2.79; O 0.42 -3.01 -0.34; Zn -2.29 -0.78 2.29; O 0.44 2.40 -2.37", "imaginary_wavenumber_cm⁻¹": 1274}, "end": {"hydrogen_is": "a hydroxyl", "hydrogen": [{"nearest_O_Å": 0.993, "next_O_Å": 2.54, "between_those_O_Å": 2.85, "nearest_O's_metals": "Ga at 1.95 Å (4 O), Ga at 2.00 Å (5 O), Ga at 2.33 Å (5 O)", "Bader_charge_e": 0.54}], "trapped_electrons": {"of_the_highest_filled_level": "Ga with 4 O has 25% (and gains 0.83 e), Zn with 3 O has 18% (and gains 0.35 e)", "closest_of_those_metals": "Ga–Zn at 2.64 Å, against 3.33 in the perfect film"}}, "end_over_the_start_eV": {"r²SCAN": 1.17, "HSE06": 1.16, "DD-PBE0": 1.25, "HISS": 1.44, "HSE06, relaxed": 1.15}, "barrier_eV": {"r²SCAN": 1.81, "HSE06": 1.87, "DD-PBE0": 1.97, "HISS": 2.16, "HSE06, relaxed": 1.87}, "barrier's_range_across_methods": {"eV": 0.35, "percent_of_their_mean": 18}, "zero-point_change_eV": -0.11, "rates": {"100 °C": {"prefactor_THz": 4300.0, "log10_of_the_rate_per_second": {"r²SCAN": -8.8, "HSE06": -9.7, "DD-PBE0": -11.0, "HISS": -13.5, "HSE06, relaxed": -9.7}, "range_in_decades": 4.7, "H's_rate_over_D's": 3.8}, "250 °C": {"prefactor_THz": 1200.0, "log10_of_the_rate_per_second": {"r²SCAN": -2.3, "HSE06": -2.9, "DD-PBE0": -3.9, "HISS": -5.7, "HSE06, relaxed": -3.0}, "range_in_decades": 3.3, "H's_rate_over_D's": 2.2}, "400 °C": {"prefactor_THz": 770.0, "log10_of_the_rate_per_second": {"r²SCAN": 1.3, "HSE06": 0.9, "DD-PBE0": 0.1, "HISS": -1.2, "HSE06, relaxed": 0.9}, "range_in_decades": 2.6, "H's_rate_over_D's": 1.8}}}, {"hop": "from H on metal to a hydroxyl", "saddles_on_the_way": 1, "H_moves_Å": [2.14], "film's_change": {"furthest_move": "O by 0.69 Å", "move_over_0.5_Å": "1 O and 1 Zn", "bonds_broken": "1 Zn–O", "bonds_made": "2 Zn–O"}, "saddle": {"its_unstable_mode_moves_most": "H", "hydrogen": [{"nearest_O_Å": 1.352, "next_O_Å": 2.49, "between_those_O_Å": 2.69, "nearest_O's_metals": "Ga at 1.85 Å (4 O), Ga at 2.00 Å (5 O), Zn at 2.00 Å (4 O)", "its_metals": "Ga at 1.72 Å (4 O)", "Bader_charge_e": 0.13}], "atoms_within_3.5_Å_of_the_moving_H_xyz": "H 0.00 0.00 0.00; O 0.07 -0.66 1.18; Ga 0.41 -0.37 -1.63; Zn -1.43 0.47 1.88; O 1.27 -1.97 -0.84; Ga 0.35 -2.43 0.75; Ga 1.65 0.25 1.99; O -1.51 -1.60 -1.59; O 2.18 1.50 0.71; O -2.66 0.59 0.43; O 0.19 1.58 2.38; O 2.20 0.45 -2.03; Ga -2.95 -0.81 -0.77; Zn 0.01 2.54 -1.90; Ga 0.95 2.92 1.27", "imaginary_wavenumber_cm⁻¹": 1177}, "end": {"hydrogen_is": "a hydroxyl", "hydrogen": [{"nearest_O_Å": 0.987, "next_O_Å": 2.37, "between_those_O_Å": 2.67, "nearest_O's_metals": "Ga at 1.89 Å (4 O), Zn at 2.08 Å (4 O), Ga at 2.14 Å (5 O)", "Bader_charge_e": 0.53}], "trapped_electrons": {"of_the_highest_filled_level": "Ga with 4 O has 26% (and gains 0.88 e), Zn with 3 O has 18% (and gains 0.32 e)", "closest_of_those_metals": "Ga–Zn at 2.60 Å, against 3.33 in the perfect film"}}, "end_over_the_start_eV": {"r²SCAN": 1.36, "HSE06": 1.38, "DD-PBE0": 1.49, "HISS": 1.65, "HSE06, relaxed": 1.38}, "barrier_eV": {"r²SCAN": 1.89, "HSE06": 1.98, "DD-PBE0": 2.08, "HISS": 2.23, "HSE06, relaxed": 1.98}, "barrier's_range_across_methods": {"eV": 0.34, "percent_of_their_mean": 17}, "zero-point_change_eV": -0.08, "rates": {"100 °C": {"prefactor_THz": 990.0, "log10_of_the_rate_per_second": {"r²SCAN": -10.5, "HSE06": -11.8, "DD-PBE0": -13.1, "HISS": -15.2, "HSE06, relaxed": -11.8}, "range_in_decades": 4.6, "H's_rate_over_D's": 3.0}, "250 °C": {"prefactor_THz": 390.0, "log10_of_the_rate_per_second": {"r²SCAN": -3.6, "HSE06": -4.5, "DD-PBE0": -5.5, "HISS": -6.9, "HSE06, relaxed": -4.5}, "range_in_decades": 3.3, "H's_rate_over_D's": 2.0}, "400 °C": {"prefactor_THz": 280.0, "log10_of_the_rate_per_second": {"r²SCAN": 0.3, "HSE06": -0.4, "DD-PBE0": -1.2, "HISS": -2.3, "HSE06, relaxed": -0.4}, "range_in_decades": 2.6, "H's_rate_over_D's": 1.7}}}, {"hop": "H moves among the metals", "saddles_on_the_way": 1, "H_moves_Å": [4.19], "film's_change": {"furthest_move": "Ga by 0.79 Å", "move_over_0.5_Å": "1 Ga, 2 O and 1 Zn", "bonds_broken": "1 Ga–O", "bonds_made": "2 Ga–O and 2 Zn–O"}, "saddle": {"its_unstable_mode_moves_most": "H", "hydrogen": [{"nearest_O_Å": 2.507, "its_metals": "Zn at 1.62 Å (4 O)", "Bader_charge_e": -0.43}], "atoms_within_3.5_Å_of_the_moving_H_xyz": "H 0.00 0.00 0.00; Zn -0.07 -1.42 0.77; Ga 2.32 0.62 0.62; O -1.62 -1.87 -0.41; O 1.68 -0.67 1.81; O 0.99 1.99 1.32; O 1.95 1.38 -1.07; Zn 1.37 0.26 -2.59; Ga -0.50 1.64 2.41; Ga 0.95 2.88 -0.52; O 1.29 -2.97 0.40; O -0.36 0.81 -3.24; O -0.87 -2.01 2.56; O -0.84 3.15 -0.89", "imaginary_wavenumber_cm⁻¹": 317}, "end": {"hydrogen_is": "H on metal", "hydrogen": [{"nearest_O_Å": 2.56, "its_metals": "Ga at 1.60 Å (4 O), Zn at 2.14 Å (4 O)", "Bader_charge_e": -0.43}]}, "end_over_the_start_eV": {"r²SCAN": 1.33, "HSE06": 1.39, "DD-PBE0": 1.48, "HISS": 1.68, "HSE06, relaxed": 1.39}, "barrier_eV": {"r²SCAN": 2.47, "HSE06": 2.58, "DD-PBE0": 2.68, "HISS": 2.91, "HSE06, relaxed": 2.58}, "barrier's_range_across_methods": {"eV": 0.44, "percent_of_their_mean": 17}, "zero-point_change_eV": -0.1, "rates": {"100 °C": {"prefactor_THz": 220.0, "log10_of_the_rate_per_second": {"r²SCAN": -19.0, "HSE06": -20.5, "DD-PBE0": -21.8, "HISS": -25.0, "HSE06, relaxed": -20.5}, "range_in_decades": 5.9, "H's_rate_over_D's": 1.6}, "250 °C": {"prefactor_THz": 140.0, "log10_of_the_rate_per_second": {"r²SCAN": -9.7, "HSE06": -10.7, "DD-PBE0": -11.6, "HISS": -13.9, "HSE06, relaxed": -10.7}, "range_in_decades": 4.2, "H's_rate_over_D's": 1.4}, "400 °C": {"prefactor_THz": 110.0, "log10_of_the_rate_per_second": {"r²SCAN": -4.5, "HSE06": -5.3, "DD-PBE0": -6.0, "HISS": -7.7, "HSE06, relaxed": -5.3}, "range_in_decades": 3.3, "H's_rate_over_D's": 1.4}}}]}], "note_on_the_runs": "A run of rough relaxations has up to four, with the time of all and the steps of the longest.", "run_times": ["rough r²SCAN relaxations of a search, in our DFT code, 15 runs (168 atoms): 475 to 1,439 s each on 4 vCPUs (AMD EPYC, Intel Xeon).", "rough r²SCAN bands, with their saddles and descents, in our DFT code, 19 runs (168 atoms): 198 to 7,825 s each on 4 vCPUs (AMD EPYC, Intel Xeon).", "rough r²SCAN bands, with their saddles and descents, in our DFT code, 9 runs (168 atoms): 91 to 1,158 s each on 8 vCPUs (AMD EPYC, Intel Xeon).", "r²SCAN saddle search and single point, in our DFT code, 3 runs (168 atoms): 13 to 16 s each on one H100.", "single points in HSE06, DD-PBE0, HISS, with the search for lower states, in our DFT code, 6 runs (168 atoms): 38 to 40 s each on one H100.", "HSE06 saddle search and single point, in our DFT code, 3 runs (168 atoms): 25 to 26 s each on one H100.", "r²SCAN relaxation and single point, in our DFT code, 3 runs (168 atoms): 14 to 20 s each on one H100.", "HSE06 relaxation and single point, in our DFT code, 3 runs (168 atoms): 20 to 27 s each on one H100.", "the whole cell's rough r²SCAN force constants, by finite differences, in our DFT code, 4 runs (168 atoms): 163 to 172 s each on one H100."]}